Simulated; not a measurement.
{"film": "amorphous In–Ga–Zn oxide (In:Ga:Zn = 1:1:4)", "defect": "one added F", "series": "Added F atoms in amorphous In–Ga–Zn oxide (In:Ga:Zn = 1:1:4), from site to site", "method": "Plane-wave PAW DFT in our DFT code, at the one k-point (¼, ¼, ¼) and at the film's own fixed lattice. r²SCAN found the structures, with the middle of a smooth cutoff at 330 eV in the searches and then at 540 eV. HSE06, DD-PBE0 and HISS are single points at those structures, at 510 eV. DD-PBE0 has 1/ε∞ = 0.272 of exact exchange, by the film's calculated ε∞, and HISS is a double range-separated hybrid. An even number of electrons was relaxed without spin, and then tested for a lower magnetic state in r²SCAN, but not in the hybrids. \"HSE06, relaxed\" is no single point, but has each structure converged again in HSE06. At each charge DFT relaxed starting structures about the site. Where a first round of those gave a form of the wanted sort, with an even number of electrons, a learned potential proposed more. The lowest form of that sort was taken, which needn't be the lowest in the cell. Where hops were searched, it then settled, step by step, into any lower minimum that it reaches with its charge kept, either over less than 0.2 eV or, if that minimum is no hop away, by a way no higher than its lowest hop. The film wasn't annealed about it. Only the ion F⁻ was searched, between the film's atoms or in the place of an O that it pushes out. The first starts lay within about 3.5 Å of the chosen O, and were followed wherever they relaxed to. A hop moves the defect by over 1.5 Å, or changes which anions are bonded to each other. It keeps its charge all the way, and in r²SCAN has a barrier back of at least 0.15 eV. Ways on which the charge leaves for a band weren't aimed at, and don't count. A move of under 2.5 Å counts only if the ion both loses a metal and gains one. Changing places with an O was hardly searched. A hop may only cross the void that it's in, and leaving that can take several times as much, so the lowest doesn't show how mobile it is. A hop's barrier is r²SCAN's highest saddle over the start, with no zero-point energy or correction for images. Where it has several, those within 0.1 eV of that one were tested too, and some lower ones, as where its prefactor is large. Its rate adds the waiting time over any of them that lengthens the wait by a quarter or more in some method. An untested one may still be the slowest. A rate is along that one way, and counts no time in any minimum but the start. A hop's end may fall further. A single hop may be undone, so these aren't the activation energies of diffusion. Climbing-image nudged elastic bands (NEBs) ran towards the likeliest neighbouring minima. A saddle was sought at each hump, and any that converged was relaxed down both sides, until saddles, or NEBs with no hump, joined the two ends, or a few rounds had run. The lowest hops found are given, with each sort of end in turn. Rates are from harmonic transition-state theory with quantum modes and no thermal expansion, times Skodje and Truhlar's tunnelling factor for a parabolic barrier. A prefactor is one saddle's rate divided by exp(−barrier/kT), so it includes the zero-point energy, which the barrier leaves out. Every method's rate has r²SCAN's prefactor, in which any other mode within 15 cm⁻¹ of zero counts as 15. The modes are the whole cell's, at the lower cutoff. Structures and charges are r²SCAN's. A way that was still unjoined after a few rounds of NEBs was dropped, unless those put it under every joined hop, in which case more were run. In, Ga and Zn count as bonded to O, F or N within 2.65, 2.35 and 2.5 Å, and to Cl within 0.35 more. Two anions are bonded within 2.1 Å, or 2.3 with Cl. A metal's count of O leaves out an added O₂. Its bond to O is broken or made if it passes that length by 0.15 Å on both sides.", "film's_making": "The film is modelled by 6 cubic, periodic and stoichiometric cells of 156 atoms, with no surface and no hydrogen of their own. A learned potential cooled each from a melt, at 10 K/ps from 1,900 to 700 K, at no pressure. 2 more of this film's cells were dropped for beginning to crystallise. r²SCAN relaxed the cells to zero pressure, though a cube keeps a shear stress of about 1 GPa, and aged them: it put a vacancy (neutral, and +2) or a proton at each O, or a hydride beside each metal atom, relaxed, undid that and relaxed again, and kept any form that was over 0.04 eV lower with no O–O or metal–metal bond. A wider search can still find lower ones. A sputtered or ALD film isn't made so, and its structure may differ.", "known_errors": "At 14 sites of seven such defects in two compositions, r²SCAN's search was repeated with about twice the starts and paths. Two, of F and Cl in an O's place, found lower starts and hadn't ended. Of the others' 14 lowest barriers, eight stayed within 0.05 eV, and six fell, by 3 to 23%, so a lower hop is often missed. Converged again in cells four times as large, in r²SCAN at the lower cutoff, 13 barriers moved by 0.06 eV (root mean square; 4% of their mean), and one of them by about 20%. Another, which moves 26 atoms, didn't converge there. At the same structures, 94 r²SCAN barriers, none of them O₂'s, differed in VASP by 0.05 eV (root mean square; 4% of their mean), and the oxide ion's by 9%. Against the RPA at the same structures, 131 barriers of F, Cl, N₂ and the oxide ion differed by 8% in r²SCAN, 4% in HSE06, 5% in DD-PBE0 and 14% in HISS (root mean squares, over their mean of 1.3 eV). These defects' prefactors weren't tested, and nor was the harmonic approximation.", "lab_check": "We know of no measured barrier or rate that is surely this defect's, so these values are unchecked.", "cell": {"atoms": "In12 Ga12 Zn48 O84", "side_Å": 12.52, "film's_density_g/cm³": 5.7}, "site": "cell 4, site 130, an O that was chosen at random, apart from its cell's others", "charges": [{"charge": "−1", "start": {"it_is": "a fluoride ion", "its_anions": [{"atom": "F", "its_metals_(and_how_many_O_each_has)": "Zn at 2.04 Å (4 O), Zn at 2.26 Å (4 O), Zn at 2.43 Å (4 O), In at 2.50 Å (5 O)", "Bader_charge_e": -0.81}]}, "search": "21 relaxations at neighbouring places, 16 NEBs and 17 saddles, some of which may be the same", "hops": [{"hop": "F moves to another place", "its_move_Å": 3.93, "its_metals": {"kept": "none", "lost": "InZn3", "gained": "Zn2"}, "saddles_on_the_way": 2, "film's_change": {"furthest_move": "F by 3.93 Å", "move_over_0.5_Å": "1 F and 2 Zn", "bonds_broken": "2 Zn–O", "bonds_made": "2 Zn–O"}, "saddle": {"its_unstable_mode_moves_most": "F", "its_anions": [{"atom": "F", "its_metals_(and_how_many_O_each_has)": "Zn at 1.88 Å (4 O), Zn at 1.92 Å (4 O)", "Bader_charge_e": -0.8}], "atoms_within_3.5_Å_of_the_moving_F_xyz": "F 0.00 0.00 0.00; Zn 1.35 -1.14 0.64; Zn -1.48 0.77 -0.96; O -0.27 -1.40 2.02; O -0.10 2.09 -1.41; O 2.61 0.14 -0.46; O -2.70 0.37 0.51; Zn -0.42 0.39 2.87; In 1.91 2.11 -0.97; In -2.52 -1.27 1.79; O -2.35 -0.52 -2.34; O 2.09 -2.66 -0.34; O 2.68 -0.70 2.12", "imaginary_wavenumber_cm⁻¹": 133}, "end": {"it_is": "a fluoride ion", "its_anions": [{"atom": "F", "its_metals_(and_how_many_O_each_has)": "Zn at 1.98 Å (3 O), Zn at 2.01 Å (4 O)", "Bader_charge_e": -0.79}]}, "end_over_the_start_eV": {"r²SCAN": 0.24, "HSE06": 0.27, "DD-PBE0": 0.28, "HISS": 0.33, "HSE06, relaxed": 0.27}, "barrier_eV": {"r²SCAN": 0.96, "HSE06": 0.97, "DD-PBE0": 0.98, "HISS": 1.02, "HSE06, relaxed": 0.97}, "barrier's_range_across_methods": {"eV": 0.06, "percent_of_their_mean": 6}, "zero-point_change_eV": 0.0, "rates": {"100 °C": {"prefactor_THz": 4.0, "log10_of_the_rate_per_second": {"r²SCAN": -0.4, "HSE06": -0.5, "DD-PBE0": -0.6, "HISS": -1.1, "HSE06, relaxed": -0.5}, "range_in_decades": 0.8}, "250 °C": {"prefactor_THz": 4.2, "log10_of_the_rate_per_second": {"r²SCAN": 3.4, "HSE06": 3.2, "DD-PBE0": 3.2, "HISS": 2.8, "HSE06, relaxed": 3.3}, "range_in_decades": 0.6}, "400 °C": {"prefactor_THz": 4.3, "log10_of_the_rate_per_second": {"r²SCAN": 5.5, "HSE06": 5.3, "DD-PBE0": 5.3, "HISS": 5.0, "HSE06, relaxed": 5.4}, "range_in_decades": 0.4}}}, {"hop": "F moves to another place", "its_move_Å": 4.44, "its_metals": {"kept": "none", "lost": "InZn3", "gained": "Zn2"}, "saddles_on_the_way": 1, "film's_change": {"furthest_move": "F by 4.44 Å", "move_over_0.5_Å": "1 F and 1 O", "bonds_broken": "1 Zn–O", "bonds_made": "1 Zn–O"}, "saddle": {"its_unstable_mode_moves_most": "F", "its_anions": [{"atom": "F", "its_metals_(and_how_many_O_each_has)": "Zn at 2.04 Å (4 O), Zn at 2.11 Å (4 O), Zn at 2.40 Å (4 O)", "Bader_charge_e": -0.81}], "atoms_within_3.5_Å_of_the_moving_F_xyz": "F 0.00 0.00 0.00; Zn -0.26 -1.92 -0.64; Zn 1.05 1.60 0.90; Zn -1.27 1.83 -0.89; O 0.69 2.14 -1.03; Zn 0.77 0.67 -2.29; O -0.13 -2.10 1.38; O -0.17 -1.06 -2.39; O -0.26 1.20 2.37; Zn -0.13 -0.74 2.74; Zn 2.95 -0.77 -0.36; O -2.57 0.51 -1.67; O 2.90 0.76 1.16; O 1.83 -2.51 -0.84; O 2.64 -0.34 -2.25", "imaginary_wavenumber_cm⁻¹": 120}, "end": {"it_is": "a fluoride ion", "its_anions": [{"atom": "F", "its_metals_(and_how_many_O_each_has)": "Zn at 1.92 Å (3 O), Zn at 2.04 Å (4 O)", "Bader_charge_e": -0.8}]}, "end_over_the_start_eV": {"r²SCAN": 0.26, "HSE06": 0.21, "DD-PBE0": 0.19, "HISS": 0.06, "HSE06, relaxed": 0.21}, "barrier_eV": {"r²SCAN": 0.96, "HSE06": 0.96, "DD-PBE0": 0.97, "HISS": 0.97, "HSE06, relaxed": 0.96}, "barrier's_range_across_methods": {"eV": 0.01, "percent_of_their_mean": 1}, "zero-point_change_eV": 0.0, "rates": {"100 °C": {"prefactor_THz": 4.6, "log10_of_the_rate_per_second": {"r²SCAN": -0.3, "HSE06": -0.3, "DD-PBE0": -0.4, "HISS": -0.5, "HSE06, relaxed": -0.3}, "range_in_decades": 0.2}, "250 °C": {"prefactor_THz": 4.8, "log10_of_the_rate_per_second": {"r²SCAN": 3.4, "HSE06": 3.4, "DD-PBE0": 3.4, "HISS": 3.3, "HSE06, relaxed": 3.4}, "range_in_decades": 0.1}, "400 °C": {"prefactor_THz": 5.0, "log10_of_the_rate_per_second": {"r²SCAN": 5.5, "HSE06": 5.5, "DD-PBE0": 5.5, "HISS": 5.4, "HSE06, relaxed": 5.5}, "range_in_decades": 0.1}}}], "barriers_of_the_other_hops_that_were_found,_in_r²SCAN_at_the_lower_cutoff_eV": [1.49, 1.56, 1.83], "notes": ["r²SCAN's search also met a minimum 0.50 eV under the start, with the defect 0.4 Å away and 4 of the atoms moved by over 0.5 Å."]}], "note_on_the_runs": "A run of rough relaxations has up to four, with the time of all and the steps of the longest.", "run_times": ["rough r²SCAN relaxations of a search, in our DFT code, 6 runs (157 atoms): 420 to 1,244 s each on 4 vCPUs (AMD EPYC, Intel Xeon).", "rough r²SCAN bands, with their saddles and descents, in our DFT code, 16 runs (157 atoms): 230 to 5,108 s each on 4 vCPUs (AMD EPYC, Intel Xeon).", "r²SCAN saddle search and single point, in our DFT code, 2 runs (157 atoms): 224 to 226 s each on 8 vCPUs (AMD EPYC).", "single points in HSE06, DD-PBE0, HISS, with the search for lower states, in our DFT code, 4 runs (157 atoms): 37 to 41 s each on one H100.", "HSE06 saddle search and single point, in our DFT code, 2 runs (157 atoms): 26 to 28 s each on one H100.", "r²SCAN relaxation and single point, in our DFT code, 2 runs (157 atoms): 325 to 332 s each on 8 vCPUs (Intel Xeon).", "HSE06 relaxation and single point, in our DFT code, 2 runs (157 atoms): 21 s each on one H100.", "the whole cell's rough r²SCAN force constants, by finite differences, in our DFT code, 3 runs (157 atoms): 173 to 183 s each on one H100."]}